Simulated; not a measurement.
{"formula": "BaCu4P10", "space_group": "R3m", "property": "elastic stiffness", "method": {"name": "r²SCAN, from the stresses under strains of about 1% with the atoms relaxed, at 0 K", "program": "dft", "known_error": "In our tests of r²SCAN on semiconductors and insulators without moments, the bulk modulus was typically 6% from the measured one (167 crystals), and the shear modulus 4%, mostly too high (57). The strained cells have tetrahedra with Blöchl's correction."}, "notes": ["The constants are the independent ones, in Voigt's notation, with x along a and y in the plane of a and b.", "The first three moduli are a polycrystal's, as Hill's means of Reuss's and Voigt's bounds, and they give the sound speeds and the Debye temperature. The hydrostatic bulk modulus is a single crystal's, in the limit of zero pressure. The minimum conductivity is Cahill's estimate of what vibrations alone would carry in the same solid fully disordered, at high temperature, and isn't the crystal's.", "An elastically stable crystal can still have unstable vibrations."], "caution": "The crystal's structure or ground state is in some doubt; see the notes after the results.", "structure": {"cell": {"a": 7.417, "c": 17.989}, "sites": [["Ba", "3a", 0, 0, 0], ["Cu", "3a", 0, 0, 0.4749], ["Cu", "9b", 0.21, 0.79, 0.9207], ["P", "3a", 0, 0, 0.6017], ["P", "9b", 0.166, 0.834, 0.8022], ["P", "9b", 0.1709, 0.8291, 0.435], ["P", "9b", 0.1727, 0.8273, 0.312]], "relaxed_in": "r²SCAN", "starting_structure": "a guess, made by putting other elements into another crystal's structure, and relaxing or resizing it with learned potentials"}, "values": {"bulk_modulus_GPa": 82.9, "shear_modulus_GPa": 47.4, "young_modulus_GPa": 119, "poisson_ratio": 0.26, "elastically_stable": true, "elastic_constants_GPa": {"C11": 142, "C12": 43.9, "C13": 50.2, "C33": 180, "C44": 49.1, "C14": 18.9}, "density_g_per_cm3": 4.08, "hydrostatic_bulk_modulus_GPa": 82.3, "bulk_modulus_bounds_GPa": [82.3, 83.6], "shear_modulus_bounds_GPa": [44.1, 50.7], "universal_anisotropy_index": 0.77, "bulk_over_shear_modulus": 1.75, "young_moduli_along_x_y_z_GPa": [109, 109, 153], "linear_compressibilities_along_x_y_z_per_TPa": [4.58, 4.58, 3.0], "longitudinal_sound_speed_km_per_s": 5.99, "transverse_sound_speed_km_per_s": 3.41, "mean_sound_speed_km_per_s": 3.79, "debye_temperature_K": 423, "minimum_lattice_thermal_conductivity_W_per_m_K": 1.0}, "ground_state": {"method": "r²SCAN", "program": "dft", "energy_above_hull_meV_per_atom": 15, "magnetic_order": "none"}, "notes_on_the_results": {"notes": ["The remaining notes are on the crystal's structure and ground state.", "In r²SCAN, a gap as narrow as this crystal's is often half the real one, or less."]}, "run_times": {"this_property": ["r²SCAN relaxation in a fixed cell for the elastic constants, 4 runs (15 atoms, 9×9×9 k-mesh, 5 steps): 55 to 69 s each on 16 vCPUs (AMD EPYC), summing to 4.2 min."]}}